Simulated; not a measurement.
{"series": "Local modes of Ge_Zr–N_O in monoclinic ZrO₂, by charge", "what_changes": "the charge", "about": "These values are gathered from the members' own records, and the series may have further members that aren't given here. A pair of members is compared in the methods that have both. The methods disagree on it if two put it in opposite orders, each by more than any stated margin, and it's otherwise too close to tell if one is within that margin. Signs are counted likewise. A percentage is null where the mean size is within the margin. Agreement between methods doesn't show that they're right.", "quantities": [{"quantity": "the harmonic wavenumber of the highest local vibrational mode of the defect's light atoms and their neighbours, in cm⁻¹", "methods_and_checks": ["Plane-wave PAW DFT in VASP, by finite displacements, in cells of 64 to 224 sites. Each method relaxes the defect itself, on one fixed lattice. A mode counts as local only outside the host's phonon bands, so a defect with none may still vibrate faster than one whose mode lies in a gap between them. Another method's value is for the mode that is highest in r²SCAN, though it may not be that method's own highest. It's r²SCAN's value times their ratio, which may be from a smaller cell or fewer k-points. A small v is a vacancy. For modes of heavier atoms, r²SCAN passed a check against 45 measured lines in semiconductors, with none in an oxide. It found no mode for one. Its harmonic values of the rest were 2.0% off on average and 9% at worst, and its changes between defects in one host were 8% off, with the right sign in 269 of the 270 that were over 3%. HSE06 was about 2% off, and PBEsol and RPBE 3 to 4% too low."], "members": [{"member": "-1", "note": "In r²SCAN no such mode was found."}, {"member": "+1", "note": "In r²SCAN it lies 7% above the host's phonon bands. The light atom with the largest share is N (53%), which is nearest to O at 1.49 Å and Ge at 1.88 Å.", "r²SCAN": 860.0, "HSE06": 925.0, "PBEsol": 873.0, "RPBE": 842.0}, {"member": "+3", "note": "In r²SCAN it lies 24% above the host's phonon bands. The light atom with the largest share is N (55%), which is nearest to O at 1.40 Å and O at 1.44 Å.", "r²SCAN": 1000.0, "HSE06": 1059.0, "PBEsol": 987.0, "RPBE": 970.0}, {"member": "+4", "note": "In r²SCAN it lies 57% above the host's phonon bands. The light atom with the largest share is N (56%), which is nearest to O at 1.29 Å and O at 1.35 Å.", "r²SCAN": 1267.0, "HSE06": 1355.0, "PBEsol": 1235.0, "RPBE": 1218.0}], "agreement": {"margin": 10.0, "all methods": {"on_each_member's_sign": {"agree": 3, "disagree": 0}, "on_each_pair's_order": {"agree": 3, "disagree": 0}}, "HSE06 against r²SCAN": {"on_each_member's_sign": {"agree": 3, "disagree": 0}, "on_each_pair's_order": {"agree": 3, "disagree": 0}, "mean_difference": 70.7, "mean_absolute_difference_as_percent_of_the_mean_size": 6.8, "mean_absolute_difference_in_changes_between_members_as_percent_of_their_mean_size": 7.1}, "PBEsol against r²SCAN": {"on_each_member's_sign": {"agree": 3, "disagree": 0}, "on_each_pair's_order": {"agree": 3, "disagree": 0}, "mean_difference": -10.7, "mean_absolute_difference_as_percent_of_the_mean_size": 1.9, "mean_absolute_difference_in_changes_between_members_as_percent_of_their_mean_size": 11.1}, "RPBE against r²SCAN": {"on_each_member's_sign": {"agree": 3, "disagree": 0}, "on_each_pair's_order": {"agree": 3, "disagree": 0}, "mean_difference": -32.3, "mean_absolute_difference_as_percent_of_the_mean_size": 3.1, "mean_absolute_difference_in_changes_between_members_as_percent_of_their_mean_size": 7.6}}}]}